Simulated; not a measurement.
{"series": "Pairs of Al on a site of Si with a defect on a site of O in zircon-type HfSiO4, at the charge 0", "what_changes": "the partner", "about": "These values are gathered from the members' own records, and the series may have further members that aren't given here. A pair of members is compared in the methods that have both. The methods disagree on it if two put it in opposite orders, each by more than any stated margin, and it's otherwise too close to tell if one is within that margin. Signs are counted likewise. A percentage is null where the mean size is within the margin. Agreement between methods doesn't show that they're right.", "quantities": [{"quantity": "the relaxation volume, in Å³", "methods_and_checks": ["Plane-wave PAW DFT, from supercells' stresses, with each method on its own lattice. Against measurements, and as a share of their mean size, HSE06 missed the volumes of 12 dopants in Si, Ge, GaAs and diamond by 20% on average, the pressure shifts of 16 levels in Si, Ge, GaAs and InP by 19%, and the traceless dipoles of 6 defects in Si and diamond by 26%, with every clear sign right. Most of those levels' shifts are largely the band's own. No other host was checked, and so no oxide or nitride."], "members": [{"member": "F on a site of O", "HSE06": 4.3, "DD-r²SCAN": 4.1, "r²SCAN": 4.2, "HSEsol": 4.1}, {"member": "a vacancy of O", "HSE06": 1.6, "DD-r²SCAN": 1.5, "r²SCAN": 1.4}], "agreement": {"margin": 0.7, "all methods": {"on_each_member's_sign": {"agree": 2, "disagree": 0}, "on_each_pair's_order": {"agree": 1, "disagree": 0}}, "DD-r²SCAN against HSE06": {"on_each_member's_sign": {"agree": 2, "disagree": 0}, "on_each_pair's_order": {"agree": 1, "disagree": 0}, "mean_difference": -0.15, "mean_absolute_difference_as_percent_of_the_mean_size": 5.1, "mean_absolute_difference_in_changes_between_members_as_percent_of_their_mean_size": 3.7}, "r²SCAN against HSE06": {"on_each_member's_sign": {"agree": 2, "disagree": 0}, "on_each_pair's_order": {"agree": 1, "disagree": 0}, "mean_difference": -0.15, "mean_absolute_difference_as_percent_of_the_mean_size": 5.1, "mean_absolute_difference_in_changes_between_members_as_percent_of_their_mean_size": 3.7}}}]}